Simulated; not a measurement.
{"formula": "FrCuCm2S4", "space_group": "Cmcm", "property": "magnetic ground state among collinear orders", "method": {"name": "r²SCAN+rVV10", "program": "dft", "known_error": "On compounds of Ce, Yb and the actinides in our tests, it told rightly whether a magnet has a net moment or is an antiferromagnet in 29 of 41, and gave moments to 30 of 43 that have no magnetic order."}, "notes": ["The moments are spins alone, and a site's is that within a sphere whose radius is about 0.4 of its atom's shortest bond.", "The values with spin–orbit coupling rest on a further run, with no atom moved and the spins started along c. All the others leave it out.", "Nearly all the compounds of Cm and Fr from which the hull is built are copies of like elements' compounds, so a missing competing phase is likelier than usual.", "The gap in r²SCAN+rVV10 is typically 20 to 30% too narrow, by our tests."], "caution": "Some of these results are doubtful; see the notes after them.", "structure": {"cell": {"a": 4.054, "b": 14.336, "c": 13.963}, "sites": [["Fr", "4c", 0, 0.1031, 0.25], ["Cu", "4c", 0, 0.8295, 0.25], ["Cm", "8f", 0, 0.3661, 0.0595], ["S", "4a", 0, 0, 0], ["S", "4c", 0, 0.4124, 0.25], ["S", "8f", 0, 0.2555, 0.6072]], "relaxed_in": "r²SCAN+rVV10", "starting_structure": "a guess, made by putting other elements into another crystal's structure, with its cell estimated from like compounds, by learned potentials and a fit to DFT's volumes"}, "values": {"magnetic_order": "antiferromagnetic", "kind_of_order_is_decided_in_this_method": true, "net_moment_μB_per_formula_unit": 0.0, "site_moments_μB": {"Cm": [6.65, -6.65]}, "with_spin_orbit": {"sizes_of_spin_moments_μB": {"Cm": 6.48}}, "without_it_on_the_same_k_points": {"sizes_of_spin_moments_μB": {"Cm": 6.65}}, "list_of_orders": [{"order": "the ground state's order (spins opposed in none of the Cm–Cm pairs at 4.05 Å, all at 4.18 Å, all at 4.24 Å, all at 5.32 Å and all at 5.82 Å)", "energy_meV_per_magnetic_atom": -16.4}, {"order": "spins opposed in none of the Cm–Cm pairs at 4.05 Å, all at 4.18 Å, all at 4.24 Å, none at 5.32 Å and all at 5.82 Å", "energy_meV_per_magnetic_atom": -14.7}, {"order": "spins opposed in none of the Cm–Cm pairs at 4.05 Å, none at 4.18 Å, all at 4.24 Å, all at 5.32 Å and none at 5.82 Å", "energy_meV_per_magnetic_atom": -13.3}, {"order": "spins opposed in all of the Cm–Cm pairs at 4.05 Å, none at 4.18 Å, half at 4.24 Å, all at 5.32 Å and all at 5.82 Å", "energy_meV_per_magnetic_atom": -11.8}, {"order": "parallel spins", "energy_meV_per_magnetic_atom": 0}]}, "ground_state": {"method": "r²SCAN+rVV10", "program": "dft", "energy_above_hull_meV_per_atom": 0}, "notes_on_the_results": {"notes": ["By their coarse meshes of k-points, the list's energies can be several meV off.", "Spins are parallel out to 4.05 Å, and opposed in all of the Cm–Cm pairs at 4.18 Å and in all at 4.24 Å. The spins form alternating (001) layers, 1.7 to 5.3 Å apart. The pairs that S bridges at over 140° are Cm–S–Cm at 5.32 Å (152°) and 5.82 Å (180°), all opposed.", "This is the lowest state found from 13 collinear starts. The list's distances and energies, per Cm, are from rougher runs with fewer k-points, on the structure relaxed from parallel spins. With the full k-points, and relaxed only where that promised a gain, this state lies 15.6 meV per Cm below parallel spins. Relaxing this order promised next to no gain, so its structure is the one to which the parallel start relaxed. The list leaves out further states, from −11.7 up."]}}